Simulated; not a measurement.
{"series": "Guests at the Σ3 (112)[1-10] symmetric tilt boundary of Ta (bcc)", "what_changes": "the guest", "about": "These values are gathered from the members' own records, and the series may have further members that aren't given here. A pair of members is compared in the methods that have both. The methods disagree on it if two put it in opposite orders, each by more than any stated margin, and it's otherwise too close to tell if one is within that margin. Signs are counted likewise. A percentage is null where the mean size is within the margin. Agreement between methods doesn't show that they're right.", "quantities": [{"quantity": "segregation energy, in eV: the guest's lowest form at the boundary less its lowest in the bulk, so negative where it's bound", "methods_and_checks": ["r²SCAN relaxations, from a learned potential's search, with the other methods as single points on those structures, scaled to their own lattices. They're at 0 K, with one guest in a small periodic cell. In our tests on 14 cases in metals, twice the area moved the lowest segregation energy by 0.04 eV on average (6% of the mean size, and at most 0.20 eV), and the change in the work of separation by 0.05 eV on average (5% of the mean size, and at most 0.39 eV). Harder searches on other potentials found a form over 0.05 eV lower, in the bulk or at the boundary, in none of 40 random cases, and on the faces in 1 of 40. This sort missed its lab check, of segregation energies in metals. Differences between guests' enthalpies in one metal were off by 0.43 eV, or 139% of their measured size. The median of three of our higher-energy boundaries stood for a polycrystal. Ours is the lowest site's energy at 0 K, while a measurement is made hot, and averages over many sites."], "members": [{"member": "C", "r²SCAN": -0.49, "PBEsol": -0.52, "RPBE": -0.48}, {"member": "N", "r²SCAN": -0.39, "PBEsol": -0.42, "RPBE": -0.38}, {"member": "O", "r²SCAN": -0.32, "PBEsol": -0.35, "RPBE": -0.31}, {"member": "F", "r²SCAN": -0.27, "PBEsol": -0.3, "RPBE": -0.26}, {"member": "Cu", "r²SCAN": -0.07, "PBEsol": -0.06, "RPBE": -0.07}], "agreement": {"margin": 0.05, "all methods": {"on_each_member's_sign": {"agree": 5, "disagree": 0}, "on_each_pair's_order": {"agree": 9, "disagree": 0, "too_close_to_tell": 1}}, "PBEsol against r²SCAN": {"on_each_member's_sign": {"agree": 5, "disagree": 0}, "on_each_pair's_order": {"agree": 9, "disagree": 0, "too_close_to_tell": 1}, "mean_difference": -0.022, "mean_absolute_difference_as_percent_of_the_mean_size": 8.4, "mean_absolute_difference_in_changes_between_members_as_percent_of_their_mean_size": 8.3}, "RPBE against r²SCAN": {"on_each_member's_sign": {"agree": 5, "disagree": 0}, "on_each_pair's_order": {"agree": 9, "disagree": 0, "too_close_to_tell": 1}, "mean_difference": 0.008, "mean_absolute_difference_as_percent_of_the_mean_size": 2.6, "mean_absolute_difference_in_changes_between_members_as_percent_of_their_mean_size": 2.1}}}, {"quantity": "change in the ideal work of separation, in eV for each guest, when the boundary is parted into two free faces, with the guest in its lowest form on or just under either face", "methods_and_checks": ["r²SCAN relaxations, from a learned potential's search, with the other methods as single points on those structures, scaled to their own lattices. They're at 0 K, with one guest in a small periodic cell. In our tests on 14 cases in metals, twice the area moved the lowest segregation energy by 0.04 eV on average (6% of the mean size, and at most 0.20 eV), and the change in the work of separation by 0.05 eV on average (5% of the mean size, and at most 0.39 eV). Harder searches on other potentials found a form over 0.05 eV lower, in the bulk or at the boundary, in none of 40 random cases, and on the faces in 1 of 40. This sort passed its lab check, of the sign of a guest's effect on cohesion in metals. Most of those measurements are loose, and the size of the change is unchecked."], "members": [{"member": "C", "note": "In r²SCAN, on the faces, the cell without the guest is magnetic, which may be an artefact.", "r²SCAN": 0.34, "PBEsol": 0.38, "RPBE": 0.28}, {"member": "N", "note": "In r²SCAN, on the faces, the cell without the guest is magnetic, which may be an artefact.", "r²SCAN": 0.07, "PBEsol": 0.14, "RPBE": -0.09}, {"member": "O", "note": "In r²SCAN, on the faces, the cell without the guest is magnetic, which may be an artefact.", "r²SCAN": -0.93, "PBEsol": -0.95, "RPBE": -1.24}, {"member": "Cu", "note": "In r²SCAN, on the faces, the cell without the guest is magnetic, which may be an artefact.", "r²SCAN": -1.32, "PBEsol": -1.29, "RPBE": -1.35}], "agreement": {"margin": 0.05, "all methods": {"on_each_member's_sign": {"agree": 3, "disagree": 1}, "on_each_pair's_order": {"agree": 6, "disagree": 0}}, "PBEsol against r²SCAN": {"on_each_member's_sign": {"agree": 4, "disagree": 0}, "on_each_pair's_order": {"agree": 6, "disagree": 0}, "mean_difference": 0.03, "mean_absolute_difference_as_percent_of_the_mean_size": 6.0, "mean_absolute_difference_in_changes_between_members_as_percent_of_their_mean_size": 4.7}, "RPBE against r²SCAN": {"on_each_member's_sign": {"agree": 3, "disagree": 1}, "on_each_pair's_order": {"agree": 6, "disagree": 0}, "mean_difference": -0.14, "mean_absolute_difference_as_percent_of_the_mean_size": 21.1, "mean_absolute_difference_in_changes_between_members_as_percent_of_their_mean_size": 15.7}}}]}